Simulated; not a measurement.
{"material": "P6₃mc InN(10-10) on R-3m NiCl₂(0001)", "family": "junctions of semiconductors and insulators", "design": {"substrate": "NiCl2", "film": "InN", "fit": 1}, "method": "One abrupt interface between two stoichiometric slabs in vacuum, at 0 K, with the film strained to the substrate. Indices are on the axes of each space group's standard setting. Each crystal was relaxed beforehand in r²SCAN+rVV10 in VASP. The learned potential PET-MAD ranked its faces and endings, and with D3 chose the arrangement, and but for magnetic metals and some other magnets set the film's thinning and inner displacements and each slab's far face, which DFT holds as they are. r²SCAN+rVV10 in our DFT code (PAW, 480 eV, dipole correction) relaxed up to 6 Å on each side of the interface, and the same atoms of each slab alone, for up to three pairs of endings. The values are those of the pair with the highest work of separation less the cost of its two cuts, which is the potential's less what the bare slabs gain in DFT. Band edges are those of the unstrained bulk crystals in HSE06, plus any spin–orbit shift from r²SCAN in VASP, lined up by the atoms' potentials in each slab's middle, and followed to the interface along any field there.", "check_against_measurements": {"summary": "The valence offsets were compared with published measurements on 103 pairs, whatever face was measured, and the conduction offsets on 40, many of them derived from measured gaps. They were 0.91 and 0.93 eV off (root mean square). Half of the valence offsets were within 0.38 eV, but 19 missed by over 1 eV, and the worst by 3.9 eV. Sorted afterwards, those with a face that is said to be made neutral by a partly filled plane, or with a warning of a field, did no better than predicting no change, and those with a gap of over 6 eV were about 1.2 eV off. The work and the dipole are unchecked. About a fifth of the library was added after this comparison: most of its magnets, ordered alloys and semimetals, every crystal of over 24 atoms, and those with Pr, Nd or a noble gas.", "properties": {"valence offset": {"bar": "missed, with a mean error in a change of 0.92 eV, against a bar of 0.35 and 1.76 for predicting no change", "least_change_taken_as_resolved": "0.95 eV"}, "conduction offset": {"bar": "missed, with a mean error in a change of 0.70 eV, against a bar of 0.35 and 1.42 for predicting no change", "least_change_taken_as_resolved": "0.95 eV"}}}, "known_limit": "Our DFT code often warns that a k-mesh, which is shifted off Γ, lacks the crystal's symmetry. For 107 bulk crystals with that warning, the HSE06 gaps were within 0.1 eV of VASP's. Its effect on the slabs is untested.", "warnings": ["HSE06 can miss a magnet's gap by over 1 eV. It makes those of iron(III)'s and chromium(III)'s oxides too wide, and those of manganese(II)'s compounds too narrow.", "Nothing tests how far the two crystals would react in time, or whether this interface could be grown. Other faces, endings or oxygen contents can give very different values."], "caution": "Some of these results are doubtful; see the notes after them.", "substrate": {"formula": "NiCl2", "space_group": "R-3m", "lattice_lengths_A": [3.446, 3.446, 17.095], "face": "(0001)", "cells_in_the_ending": 1, "outer_planes_before_relaxing": "Cl, Ni at 1.3 Å, Cl at 2.6 Å", "on_the_relaxed_bare_face": "each element's outermost atom lies at a depth of 0.0 Å for Cl and 1.3 Å for Ni", "hse06_gap_eV": 4.23, "r2scan_rvv10_gap_without_spin_orbit_coupling_eV": 2.34, "spin_orbit_coupling_included": false, "bare_ionisation_energy_eV": 8.13, "bare_electron_affinity_eV": 3.89}, "film": {"formula": "InN", "space_group": "P6_3mc", "lattice_lengths_A": [3.54, 3.54, 5.723], "face": "(10-10)", "cells_in_the_ending": 1, "outer_planes_before_relaxing": "InN, InN at 1.0 Å", "on_the_relaxed_bare_face": "each element's outermost atom lies at a depth of 0.0 Å for N and 0.3 Å for In", "note": "The lattice lengths are the unstrained crystal's, and the bare levels the strained film's.", "hse06_gap_eV": 0.68, "r2scan_rvv10_gap_without_spin_orbit_coupling_eV": 0.04, "spin_orbit_coupling_included": true, "bare_ionisation_energy_eV": 5.97, "bare_electron_affinity_eV": 5.29}, "fit": "1 cell of InN(10-10) on 2 of NiCl₂(0001), with [1-210] along [2-1-10], in 20.6 Å² and 56 atoms; the film is strained by +4.3% and −2.7% in the plane and −0.2% along its normal", "values": {"valence_offset_eV": 2.26, "conduction_offset_eV": -1.29, "work_of_separation_J_per_m2": 0.4, "shortest_distance_across_A": 3.05, "interface_dipole_eV": 0.1, "alignment": "straddling (type I), with the lower conduction edge in InN and the higher valence edge in InN"}, "standard_errors": {}, "definitions": {"valence_offset_eV": "The film's valence edge less the substrate's.", "conduction_offset_eV": "The film's conduction edge less the substrate's.", "work_of_separation_J_per_m2": "The energy to part the interface into two relaxed slabs, with the film still strained.", "shortest_distance_across_A": "The shortest distance between an atom of the substrate and one of the film.", "interface_dipole_eV": "How far joining raises the film's levels against the substrate's, from where a common vacuum level puts them."}, "search": ["the learned potential PET-MAD, with D3's dispersion, relaxed 32 placings, and has a work of separation of 0.32 J/m² for this one", "NiCl₂ ends, before relaxing and in one cell of its face, in Cl, Ni at 1.3 Å, Cl at 2.6 Å", "InN ends, before relaxing and in one cell of its face, in InN, InN at 1.0 Å", "the potential has no spin, and was given Mg in place of Ni", "in the search, magnetic NiCl₂ kept its bulk's structure throughout"], "other_endings": [], "bonding": "shortest distance across 3.05 Å (In–Cl, the film's atom first); contacts within 1.17 times their covalent radii and 0.7 Å of both atoms' shortest: none", "magnetism": ["bulk NiCl₂ is antiferromagnetic, with 1.6 µB on Ni, which came lowest from 4 collinear starts in VASP's r²SCAN before it was relaxed, by 2 meV for each magnetic atom; longer and non-collinear orders weren't tried, and the real crystal's may differ", "in our DFT code's spheres, which differ from VASP's, its magnetic atoms nearest the interface have 1.6 µB on Ni, against 1.6 µB on Ni at the bare face; inside the slab they have 1.6 µB on Ni", "NiCl₂'s cells are counted as magnetic ones, and its slab's moments needn't cancel", "with spins started as in the bulk, the joined cell has 0.0 µB, and its parts 0.0"], "moments_of_the_structures_atoms_bohr_magnetons": [-0.17, -1.59, -0.17, 0.17, 1.59, 0.17, -0.17, -1.59, -0.17, 0.17, 1.55, 0.18, -0.17, -1.59, -0.17, 0.17, 1.59, 0.17, -0.17, -1.59, -0.17, 0.15, 1.57, 0.15, 0.0, 0.0, 0.0, -0.0, 0.0, 0.0, 0.0, -0.0, -0.0, 0.0, -0.0, 0.0, 0.0, 0.0, 0.0, 0.0, 0.0, 0.0, 0.0, 0.0, 0.0, 0.0, 0.0, 0.0, 0.0, 0.0, 0.0, 0.01, 0.0, 0.0, 0.0, 0.06], "structure": {"cell_A": [[3.446, 0.0, 0.0], [0.0, 5.969, 0.0], [0.0, 0.0, 60.48]], "symbols": "Cl Ni Cl Cl Ni Cl Cl Ni Cl Cl Ni Cl Cl Ni Cl Cl Ni Cl Cl Ni Cl Cl Ni Cl In N In N In N In N In N In N In N In N In N In N In N In N In N In N In N In N", "substrate_atoms": 24, "positions_from_the_learned_potential_A": [[0.0, 1.99, 7.75], [-0.0, 0.0, 9.07], [1.72, 0.99, 10.38], [0.0, 0.0, 13.44], [1.72, 0.99, 14.76], [3.45, 1.99, 16.08], [1.72, 0.99, 19.14], [3.45, 1.99, 20.46], [1.72, 2.98, 21.78], [0.0, 1.99, 24.84], [0.0, 0.0, 26.16], [1.72, 0.99, 27.48], [1.72, 4.97, 7.75], [1.72, 2.98, 9.07], [3.45, 3.98, 10.38], [1.72, 2.98, 13.44], [3.45, 3.98, 14.76], [1.72, 4.97, 16.08], [0.0, 3.98, 19.14], [1.72, 4.97, 20.46], [3.45, 5.97, 21.78], [1.72, 4.97, 24.84], [1.72, 2.98, 26.16], [3.45, 3.98, 27.48], [3.44, 0.27, 52.44], [0.0, 4.23, 52.73], [1.72, 3.47, 51.81], [1.72, 1.28, 51.73], [1.72, 0.46, 49.63], [1.72, 4.24, 49.71], [3.44, 3.48, 48.68], [3.44, 1.28, 48.66], [3.44, 0.48, 46.64], [3.44, 4.25, 46.65], [1.72, 3.47, 45.61], [1.71, 1.26, 45.6], [1.71, 0.48, 43.58], [1.72, 4.25, 43.59], [3.44, 3.47, 42.55], [3.44, 1.26, 42.54], [3.44, 0.48, 40.52], [3.44, 4.25, 40.53], [1.72, 3.47, 39.49], [1.71, 1.26, 39.48], [1.71, 0.48, 37.46], [1.72, 4.25, 37.47], [3.44, 3.47, 36.43], [3.44, 1.26, 36.42], [3.44, 0.5, 34.39], [3.44, 4.26, 34.41], [1.71, 3.44, 33.42], [1.71, 1.26, 33.37], [1.72, 0.48, 31.27], [1.71, 4.26, 31.34], [3.44, 3.27, 30.61], [3.44, 1.25, 30.36]], "relaxed_positions_A": [[0.0, 1.99, 7.75], [0.0, 0.0, 9.07], [1.72, 0.99, 10.38], [0.0, 0.0, 13.44], [1.72, 0.99, 14.76], [3.45, 1.99, 16.08], [1.72, 0.99, 19.14], [3.45, 1.99, 20.46], [1.72, 2.98, 21.78], [-0.0, 2.0, 24.86], [-0.0, 0.02, 26.2], [1.72, 0.99, 27.5], [1.72, 4.97, 7.75], [1.72, 2.98, 9.07], [3.45, 3.98, 10.38], [1.72, 2.98, 13.44], [3.45, 3.98, 14.76], [1.72, 4.97, 16.08], [0.0, 3.98, 19.14], [1.72, 4.97, 20.46], [3.45, 5.97, 21.78], [1.72, 4.96, 24.9], [1.72, 2.96, 26.19], [3.45, 3.98, 27.57], [3.44, 0.27, 52.41], [0.0, 4.23, 52.71], [1.72, 3.47, 51.78], [1.72, 1.28, 51.7], [1.72, 0.45, 49.61], [1.72, 4.24, 49.69], [3.44, 3.48, 48.65], [3.44, 1.27, 48.64], [3.44, 0.48, 46.62], [3.44, 4.24, 46.62], [1.72, 3.46, 45.58], [1.71, 1.26, 45.58], [1.71, 0.48, 43.56], [1.72, 4.24, 43.56], [3.44, 3.46, 42.52], [3.44, 1.26, 42.52], [3.44, 0.48, 40.5], [3.44, 4.24, 40.5], [1.72, 3.46, 39.46], [1.71, 1.26, 39.46], [1.71, 0.48, 37.44], [1.72, 4.24, 37.44], [3.44, 3.46, 36.4], [3.44, 1.26, 36.4], [3.44, 0.49, 34.37], [3.44, 4.25, 34.38], [1.72, 3.44, 33.39], [1.72, 1.26, 33.34], [1.72, 0.48, 31.25], [1.72, 4.26, 31.32], [3.44, 3.29, 30.54], [3.44, 1.25, 30.33]], "largest_force_eV_per_A": 0.054}, "notes_on_the_results": {"warnings": ["r²SCAN all but closes InN's gap, so its edges are less sure."]}, "run_times": ["structure search with the learned potential PET-MAD and D3 (56 atoms): 76 s on 16 vCPUs (Intel Xeon).", "r²SCAN+rVV10 potentials and edges of a bulk crystal in our DFT code, 2 runs (4 to 6 atoms): 4 to 8 s each on 16 vCPUs (AMD EPYC).", "HSE06 band edges of a bulk crystal in our DFT code, 2 runs (4 to 6 atoms): 6 to 24 s each on 16 vCPUs (AMD EPYC, Intel Xeon).", "r²SCAN+rVV10 relaxation of a slab in our DFT code, 3 runs (24 to 56 atoms): 39 to 529 s each on 16 vCPUs (AMD EPYC).", "r²SCAN+rVV10 single point of a slab in our DFT code, 3 runs (24 to 56 atoms): 17 to 115 s each on 16 vCPUs (AMD EPYC, Intel Xeon)."]}